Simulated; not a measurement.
{"material": "I4/mcm Ba₃TiS₅(001) on Pm-3m RbMnF₃(100)", "family": "junctions of semiconductors and insulators", "design": {"substrate": "RbMnF3", "film": "Ba3TiS5", "fit": 1}, "method": "One abrupt interface between two stoichiometric slabs in vacuum, at 0 K, with the film strained to the substrate. Indices are on the axes of each space group's standard setting. Each crystal was relaxed beforehand in r²SCAN+rVV10 in VASP. The learned potential PET-MAD ranked its faces and endings, and with D3 chose the arrangement, and but for magnetic metals and some other magnets set the film's thinning and inner displacements and each slab's far face, which DFT holds as they are. r²SCAN+rVV10 in our DFT code (PAW, 480 eV, dipole correction) relaxed up to 6 Å on each side of the interface, and the same atoms of each slab alone, for up to three pairs of endings. The values are those of the pair with the highest work of separation less the cost of its two cuts, which is the potential's less what the bare slabs gain in DFT. Band edges are those of the unstrained bulk crystals in HSE06, plus any spin–orbit shift from r²SCAN in VASP, lined up by the atoms' potentials in each slab's middle, and followed to the interface along any field there.", "check_against_measurements": {"summary": "The valence offsets were compared with published measurements on 103 pairs, whatever face was measured, and the conduction offsets on 40, many of them derived from measured gaps. They were 0.91 and 0.93 eV off (root mean square). Half of the valence offsets were within 0.38 eV, but 19 missed by over 1 eV, and the worst by 3.9 eV. Sorted afterwards, those with a face that is said to be made neutral by a partly filled plane, or with a warning of a field, did no better than predicting no change, and those with a gap of over 6 eV were about 1.2 eV off. The work and the dipole are unchecked. About a fifth of the library was added after this comparison: most of its magnets, ordered alloys and semimetals, every crystal of over 24 atoms, and those with Pr, Nd or a noble gas.", "properties": {"valence offset": {"bar": "missed, with a mean error in a change of 0.92 eV, against a bar of 0.35 and 1.76 for predicting no change", "least_change_taken_as_resolved": "0.95 eV"}, "conduction offset": {"bar": "missed, with a mean error in a change of 0.70 eV, against a bar of 0.35 and 1.42 for predicting no change", "least_change_taken_as_resolved": "0.95 eV"}}}, "known_limit": "Our DFT code often warns that a k-mesh, which is shifted off Γ, lacks the crystal's symmetry. For 107 bulk crystals with that warning, the HSE06 gaps were within 0.1 eV of VASP's. Its effect on the slabs is untested.", "warnings": ["HSE06 can miss a magnet's gap by over 1 eV. It makes those of iron(III)'s and chromium(III)'s oxides too wide, and those of manganese(II)'s compounds too narrow.", "Nothing tests how far the two crystals would react in time, or whether this interface could be grown. Other faces, endings or oxygen contents can give very different values."], "caution": "Some of these results are doubtful; see the notes after them.", "substrate": {"formula": "RbMnF3", "space_group": "Pm-3m", "lattice_lengths_A": [4.2, 4.2, 4.2], "face": "(100)", "cells_in_the_ending": 1, "outer_planes_before_relaxing": "Mn₂F₄, Rb₂F₂ at 2.1 Å", "on_the_relaxed_bare_face": "each element's outermost atom lies at a depth of 0.0 Å for F, 0.0 Å for Mn and 2.1 Å for Rb", "space_group_note": "The group is that without the spins. The cell was relaxed in a magnetic order of lower symmetry.", "hse06_gap_eV": 5.49, "r2scan_rvv10_gap_without_spin_orbit_coupling_eV": 3.63, "spin_orbit_coupling_included": false, "bare_ionisation_energy_eV": 6.27, "bare_electron_affinity_eV": 0.78}, "film": {"formula": "Ba3TiS5", "space_group": "I4/mcm", "lattice_lengths_A": [8.427, 8.427, 13.868], "face": "(001)", "cells_in_the_ending": 1, "outer_planes_before_relaxing": "Ba₂S, S₄ at 2.1 Å (the cut goes through a plane of Ba₄S₂, and leaves it partly filled, with Ba₂S)", "on_the_relaxed_bare_face": "each element's outermost atom lies at a depth of 0.0 Å for S, 0.4 Å for Ba and 3.7 Å for Ti", "note": "The lattice lengths are the unstrained crystal's, and the bare levels the strained film's.", "hse06_gap_eV": 2.2, "r2scan_rvv10_gap_without_spin_orbit_coupling_eV": 1.65, "spin_orbit_coupling_included": true, "bare_ionisation_energy_eV": 3.84, "bare_electron_affinity_eV": 1.64}, "fit": "1 cell of Ba₃TiS₅(001) on 2 of RbMnF₃(100), with [010] along [001], in 70.6 Å² and 154 atoms; the film is strained by −0.3% and −0.3% in the plane and +0.4% along its normal", "values": {"valence_offset_eV": 2.72, "conduction_offset_eV": -0.56, "work_of_separation_J_per_m2": 0.73, "shortest_distance_across_A": 2.28, "interface_dipole_eV": 0.3, "alignment": "straddling (type I), with the lower conduction edge in Ba₃TiS₅ and the higher valence edge in Ba₃TiS₅"}, "standard_errors": {}, "definitions": {"valence_offset_eV": "The film's valence edge less the substrate's.", "conduction_offset_eV": "The film's conduction edge less the substrate's.", "work_of_separation_J_per_m2": "The energy to part the interface into two relaxed slabs, with the film still strained.", "shortest_distance_across_A": "The shortest distance between an atom of the substrate and one of the film.", "interface_dipole_eV": "How far joining raises the film's levels against the substrate's, from where a common vacuum level puts them."}, "search": ["the learned potential PET-MAD, with D3's dispersion, relaxed 32 placings of 2 pairs of endings, and has a work of separation of 1.14 J/m² for this one", "RbMnF₃ ends, before relaxing and in one cell of its face, in Mn₂F₄, Rb₂F₂ at 2.1 Å", "Ba₃TiS₅ ends, before relaxing and in one cell of its face, in Ba₂S, S₄ at 2.1 Å (the cut goes through a plane of Ba₄S₂, and leaves it partly filled, with Ba₂S)", "the potential has no spin, and was given Zn in place of Mn"], "other_endings": ["in the same DFT with RbMnF₃ ending in Rb₂F₂, Mn₂F₄ at 2.1 Å, which ranks 0.51 J/m² behind: valence offset +1.75 eV, conduction offset −1.53 eV, dipole +0.75 eV and work of separation 0.39 J/m², with a bare ionisation energy of 4.84 eV for RbMnF₃ and Ba–F nearest across (its joined cell's furthest atom, of Rb, moved 0.85 Å)"], "bonding": "shortest distance across 2.28 Å (S–Mn, the film's atom first); contacts within 1.17 times their covalent radii and 0.7 Å of both atoms' shortest: S–Mn 1.4 per nm² at 2.28 Å, Ba–F 8.5 per nm² at 2.66–3.06 Å", "magnetism": ["bulk RbMnF₃ is antiferromagnetic, with 4.6 µB on Mn, which came lowest from 4 collinear starts in VASP's r²SCAN before it was relaxed, by 14 meV for each magnetic atom; longer and non-collinear orders weren't tried, and the real crystal's may differ", "in our DFT code's spheres, which differ from VASP's, its magnetic atoms nearest the interface have 4.0 to 4.1 µB on Mn, against 4.2 µB on Mn at the bare face; inside the slab they have 4.1 to 4.2 µB on Mn", "RbMnF₃'s cells are counted as magnetic ones, and its slab's moments needn't cancel", "RbMnF₃'s edges leave out spin–orbit coupling", "with spins started as in the bulk, the joined cell has 0.0 µB, and its parts 0.0"], "moments_of_the_structures_atoms_bohr_magnetons": [0.0, 0.05, 0.0, -0.05, 4.03, 0.0, -0.0, -4.03, -0.0, 0.0, 0.0, 0.01, 0.0, -0.01, 4.09, -0.0, -0.0, -4.09, -0.0, 0.0, 0.0, 0.0, 0.0, -0.0, 4.2, -0.0, -0.0, -4.2, -0.0, 0.0, 0.0, 0.0, -0.0, -0.0, 4.19, -0.0, 0.0, -4.19, -0.0, -0.0, 0.0, 0.02, 0.0, -0.01, 4.1, 0.0, 0.0, -4.01, -0.0, 0.0, 0.0, 0.05, 0.0, -0.05, 4.03, 0.0, -0.0, -4.03, -0.0, 0.0, -0.0, 0.01, 0.0, -0.01, 4.09, 0.0, -0.0, -4.09, -0.0, 0.0, 0.0, 0.0, 0.0, -0.0, 4.2, -0.0, -0.0, -4.2, -0.0, -0.0, 0.0, 0.0, 0.0, 0.0, 4.17, -0.0, -0.0, -4.19, 0.0, -0.0, 0.0, -0.02, 0.0, -0.01, 4.06, -0.0, -0.0, -4.01, -0.02, -0.02, -0.0, -0.0, 0.0, 0.0, 0.0, 0.0, 0.0, 0.0, 0.0, -0.0, -0.0, 0.0, 0.0, 0.0, 0.0, -0.0, -0.0, -0.0, -0.0, 0.0, 0.0, 0.0, 0.0, 0.0, 0.0, 0.0, 0.0, 0.0, 0.0, 0.0, -0.0, -0.0, -0.0, 0.0, -0.0, 0.0, 0.0, 0.0, 0.0, 0.0, 0.0, 0.0, 0.0, 0.0, 0.0, 0.0, 0.0, 0.0, -0.0, 0.0, 0.0, 0.0, 0.0, 0.04], "structure": {"cell_A": [[5.94, 5.94, 0.0], [-5.94, 5.94, 0.0], [0.0, 0.0, 56.0]], "symbols": "Rb F Rb F Mn F F Mn F F Rb F Rb F Mn F F Mn F F Rb F Rb F Mn F F Mn F F Rb F Rb F Mn F F Mn F F Rb F Rb F Mn F F Mn F F Rb F Rb F Mn F F Mn F F Rb F Rb F Mn F F Mn F F Rb F Rb F Mn F F Mn F F Rb F Rb F Mn F F Mn F F Rb F Rb F Mn F F Mn F F Ba Ba S S S S S Ba Ba Ti Ti S S S S Ba Ba Ba Ba S S S S S S Ba Ba Ti Ti S S S S Ba Ba Ba Ba S S S S S S Ba Ba Ti Ti S S S S Ba Ba S", "substrate_atoms": 100, "positions_from_the_learned_potential_A": [[-0.0, 2.97, 7.27], [-2.97, 8.91, 7.22], [-2.97, 5.94, 7.27], [5.94, 5.94, 7.21], [2.97, 2.97, 9.18], [-1.49, 7.42, 9.2], [-1.48, 10.39, 9.2], [-0.0, 11.88, 9.18], [1.48, 4.45, 9.19], [-4.45, 7.42, 9.2], [-2.97, 5.94, 11.22], [0.0, 11.88, 11.19], [-0.0, 2.97, 11.22], [-2.97, 8.91, 11.19], [0.0, 0.0, 13.2], [1.48, 4.45, 13.2], [1.48, 1.48, 13.2], [2.97, 2.97, 13.2], [-1.48, 7.42, 13.2], [4.45, 4.45, 13.2], [0.0, 2.97, 15.3], [2.97, 2.97, 15.3], [-2.97, 5.94, 15.3], [0.0, 0.0, 15.3], [2.97, 2.97, 17.4], [-1.48, 7.42, 17.4], [4.45, 4.45, 17.4], [0.0, 0.0, 17.4], [1.48, 4.45, 17.4], [1.48, 1.48, 17.4], [-2.97, 5.94, 19.5], [0.0, 0.0, 19.5], [0.0, 2.97, 19.5], [2.97, 2.97, 19.5], [-0.0, 11.86, 21.47], [1.49, 4.46, 21.52], [1.47, 1.48, 21.5], [-2.95, 8.91, 21.47], [-1.47, 7.42, 21.51], [-1.48, 10.4, 21.53], [0.02, 2.93, 23.46], [-2.94, 8.84, 23.49], [-3.01, 5.95, 23.47], [0.05, 11.81, 23.47], [2.89, 3.02, 25.48], [-1.78, 7.82, 26.4], [4.26, 4.5, 25.47], [5.72, 5.92, 25.43], [1.43, 4.3, 25.54], [-4.41, 7.41, 25.59], [-0.0, 8.91, 7.27], [2.97, 8.91, 7.22], [2.97, 5.94, 7.27], [-0.0, 5.94, 7.21], [2.97, 8.91, 9.18], [4.45, 7.42, 9.2], [-1.48, 4.45, 9.2], [-0.0, 5.94, 9.18], [1.48, 10.39, 9.19], [1.49, 7.42, 9.2], [2.97, 5.94, 11.22], [0.0, 5.94, 11.19], [-0.0, 8.91, 11.22], [2.97, 8.91, 11.19], [0.0, 5.94, 13.2], [-4.45, 4.45, 13.2], [1.48, 7.42, 13.2], [-2.97, 2.97, 13.2], [-1.48, 1.48, 13.2], [-1.48, 4.45, 13.2], [0.0, 8.91, 15.3], [-2.97, 2.97, 15.3], [2.97, 5.94, 15.3], [0.0, 5.94, 15.3], [-2.97, 2.97, 17.4], [-1.48, 1.48, 17.4], [-1.48, 4.45, 17.4], [0.0, 5.94, 17.4], [-4.45, 4.45, 17.4], [1.48, 7.42, 17.4], [2.97, 5.94, 19.5], [0.0, 5.94, 19.5], [0.0, 8.91, 19.5], [-2.97, 2.97, 19.5], [0.0, 5.95, 21.46], [1.51, 10.35, 21.57], [1.52, 7.48, 21.57], [-2.97, 2.98, 21.49], [4.41, 7.46, 21.58], [-1.52, 4.42, 21.57], [0.04, 8.91, 23.61], [-3.0, 3.08, 23.96], [2.94, 6.0, 23.52], [0.01, 5.97, 23.44], [-2.53, 3.05, 25.84], [-1.36, 1.46, 25.39], [-1.55, 4.96, 25.53], [0.13, 5.72, 25.4], [0.96, 10.62, 26.17], [1.17, 7.22, 25.71], [-1.08, 5.92, 48.47], [0.65, 10.68, 48.37], [-2.69, 3.62, 48.79], [-3.55, 6.55, 46.56], [0.09, 8.24, 46.61], [4.68, 6.3, 46.41], [0.56, 4.62, 46.35], [-2.38, 3.43, 45.15], [3.47, 3.55, 44.86], [0.48, 6.51, 45.17], [-5.36, 6.48, 45.17], [-1.24, 6.46, 43.73], [0.64, 10.63, 43.8], [2.27, 6.61, 43.8], [0.51, 2.27, 43.73], [4.55, 6.5, 41.66], [-3.49, 6.49, 41.66], [0.52, 4.58, 41.66], [0.54, 8.41, 41.66], [3.5, 3.52, 41.66], [-2.44, 3.52, 41.67], [2.3, 6.49, 39.55], [0.52, 2.33, 39.55], [-1.24, 6.5, 39.54], [0.54, 10.66, 39.54], [3.5, 3.53, 38.18], [-2.44, 3.52, 38.18], [0.53, 0.55, 38.18], [0.53, 6.49, 38.18], [4.69, 6.49, 36.82], [0.53, 4.72, 36.82], [-3.64, 6.5, 36.82], [0.53, 8.27, 36.82], [-1.39, 6.5, 34.7], [2.45, 6.49, 34.7], [0.52, 10.52, 34.7], [0.54, 2.47, 34.7], [-2.44, 3.52, 34.7], [3.5, 3.52, 34.7], [-3.66, 6.45, 32.67], [0.56, 8.22, 32.68], [4.72, 6.58, 32.6], [0.46, 4.69, 32.62], [-2.42, 3.42, 31.22], [3.45, 3.57, 31.45], [0.49, 6.48, 31.23], [0.57, 0.59, 31.19], [-1.36, 6.72, 29.94], [0.47, 10.6, 29.95], [2.26, 6.46, 29.93], [0.85, 2.32, 29.84], [-3.52, 6.23, 27.83], [0.48, 8.34, 27.94], [-2.56, 3.31, 27.97]], "relaxed_positions_A": [[-0.0, 2.97, 7.27], [-2.97, 8.91, 7.22], [-2.97, 5.94, 7.27], [5.94, 5.94, 7.21], [2.97, 2.97, 9.18], [-1.49, 7.42, 9.2], [-1.48, 10.39, 9.2], [-0.0, 11.88, 9.18], [1.48, 4.45, 9.19], [-4.45, 7.42, 9.2], [-2.97, 5.94, 11.22], [0.0, 11.88, 11.19], [-0.0, 2.97, 11.22], [-2.97, 8.91, 11.19], [0.0, 0.0, 13.2], [1.48, 4.45, 13.2], [1.48, 1.48, 13.2], [2.97, 2.97, 13.2], [-1.48, 7.42, 13.2], [4.45, 4.45, 13.2], [0.0, 2.97, 15.3], [2.97, 2.97, 15.3], [-2.97, 5.94, 15.3], [0.0, 0.0, 15.3], [2.97, 2.97, 17.4], [-1.48, 7.42, 17.4], [4.45, 4.45, 17.4], [0.0, 0.0, 17.4], [1.48, 4.45, 17.4], [1.48, 1.48, 17.4], [-2.97, 5.94, 19.5], [0.0, 0.0, 19.5], [0.0, 2.97, 19.5], [2.97, 2.97, 19.5], [-0.01, 11.87, 21.59], [1.49, 4.46, 21.62], [1.46, 1.5, 21.58], [-2.97, 8.91, 21.6], [-1.5, 7.43, 21.57], [-1.5, 10.4, 21.61], [-0.0, 2.97, 23.64], [-2.94, 8.82, 23.72], [-3.03, 5.94, 23.61], [0.06, 11.8, 23.69], [2.92, 3.0, 25.78], [-1.49, 7.48, 26.26], [4.38, 4.42, 25.79], [5.81, 5.94, 25.75], [1.44, 4.4, 25.66], [-4.37, 7.35, 25.88], [-0.0, 8.91, 7.27], [2.97, 8.91, 7.22], [2.97, 5.94, 7.27], [-0.0, 5.94, 7.21], [2.97, 8.91, 9.18], [4.45, 7.42, 9.2], [-1.48, 4.45, 9.2], [-0.0, 5.94, 9.18], [1.48, 10.39, 9.19], [1.49, 7.42, 9.2], [2.97, 5.94, 11.22], [0.0, 5.94, 11.19], [-0.0, 8.91, 11.22], [2.97, 8.91, 11.19], [0.0, 5.94, 13.2], [-4.45, 4.45, 13.2], [1.48, 7.42, 13.2], [-2.97, 2.97, 13.2], [-1.48, 1.48, 13.2], [-1.48, 4.45, 13.2], [0.0, 8.91, 15.3], [-2.97, 2.97, 15.3], [2.97, 5.94, 15.3], [0.0, 5.94, 15.3], [-2.97, 2.97, 17.4], [-1.48, 1.48, 17.4], [-1.48, 4.45, 17.4], [0.0, 5.94, 17.4], [-4.45, 4.45, 17.4], [1.48, 7.42, 17.4], [2.97, 5.94, 19.5], [0.0, 5.94, 19.5], [0.0, 8.91, 19.5], [-2.97, 2.97, 19.5], [-0.0, 5.95, 21.59], [1.48, 10.39, 21.58], [1.49, 7.43, 21.6], [-2.98, 2.97, 21.64], [4.44, 7.43, 21.63], [-1.49, 4.45, 21.61], [0.05, 8.92, 23.77], [-3.06, 3.01, 23.78], [2.93, 5.98, 23.71], [-0.0, 6.06, 23.66], [-2.71, 3.0, 25.97], [-1.42, 1.45, 25.47], [-1.54, 4.68, 25.44], [-0.0, 5.88, 25.71], [1.25, 10.45, 26.1], [1.38, 7.35, 25.8], [-1.0, 5.88, 48.66], [0.73, 10.65, 48.56], [-2.62, 3.58, 48.97], [-3.48, 6.51, 46.75], [0.17, 8.21, 46.79], [4.75, 6.26, 46.6], [0.63, 4.58, 46.54], [-2.31, 3.39, 45.34], [3.55, 3.51, 45.05], [0.55, 6.48, 45.36], [-5.29, 6.44, 45.36], [-1.16, 6.42, 43.92], [0.72, 10.59, 43.99], [2.34, 6.57, 43.99], [0.59, 2.23, 43.92], [4.63, 6.46, 41.85], [-3.42, 6.45, 41.85], [0.6, 4.54, 41.85], [0.61, 8.37, 41.85], [3.57, 3.48, 41.85], [-2.36, 3.49, 41.85], [2.38, 6.45, 39.74], [0.6, 2.29, 39.73], [-1.17, 6.46, 39.73], [0.61, 10.62, 39.73], [3.58, 3.49, 38.37], [-2.37, 3.49, 38.37], [0.6, 0.51, 38.37], [0.61, 6.45, 38.37], [4.77, 6.45, 37.01], [0.6, 4.68, 37.01], [-3.56, 6.46, 37.01], [0.61, 8.23, 37.01], [-1.31, 6.46, 34.89], [2.52, 6.45, 34.89], [0.6, 10.48, 34.89], [0.61, 2.43, 34.89], [-2.37, 3.48, 34.89], [3.58, 3.49, 34.89], [-3.58, 6.38, 32.78], [0.66, 8.19, 32.81], [4.81, 6.57, 32.75], [0.52, 4.66, 32.76], [-2.39, 3.38, 31.53], [3.54, 3.53, 31.68], [0.58, 6.44, 31.39], [0.64, 0.58, 31.33], [-1.23, 6.76, 30.06], [0.48, 10.61, 30.03], [2.37, 6.4, 30.1], [1.02, 2.29, 29.97], [-3.39, 6.1, 28.11], [0.69, 8.29, 28.19], [-2.38, 3.28, 28.21]], "largest_force_eV_per_A": 0.065}, "notes_on_the_results": {"warnings": ["Ba₃TiS₅'s bare levels, and so the dipole, are those of its partly filled plane, and may be far from a real surface's. So may the line-up, where the crystals hardly bond."]}, "run_times": ["structure search with the learned potential PET-MAD and D3 (154 atoms): 395 s on 16 vCPUs (AMD EPYC).", "r²SCAN+rVV10 potentials and edges of a bulk crystal in our DFT code, 2 runs (10 to 18 atoms): 9 to 14 s each on 16 vCPUs (AMD EPYC, Intel Xeon).", "HSE06 band edges of a bulk crystal in our DFT code, 2 runs (10 to 18 atoms): 15 to 25 s each on 16 vCPUs (AMD EPYC, Intel Xeon).", "r²SCAN+rVV10 relaxation of a slab in our DFT code (154 atoms): 3,768 s on 16 vCPUs (Intel Xeon).", "r²SCAN+rVV10 relaxation of a slab in our DFT code, 5 runs (54 to 154 atoms): 52 to 2,802 s each on 16 vCPUs (Intel Xeon).", "r²SCAN+rVV10 single point of a slab in our DFT code, 2 runs (154 atoms): 397 to 431 s each on 60 vCPUs (Intel Xeon).", "r²SCAN+rVV10 single point of a slab in our DFT code, 3 runs (54 to 100 atoms): 136 to 278 s each on 16 vCPUs (Intel Xeon)."]}